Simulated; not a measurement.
{"property": "how strain changes a point defect's energies", "host": "β-Si3N4", "formula": "Si3N4", "defect": "a vacancy of N paired with an interstitial H", "symbol": "v_N–H_i", "method": "Plane-wave PAW DFT, in a supercell of 168 sites with one k-point away from Γ, Gaussian smearing of 0.01 eV and no symmetry, at 0 K and without vibrations, dispersion or spin–orbit coupling. Each charge starts from its own lowest site, structure and spin, which a search of many sites, rebonded shapes and random moves had found in r²SCAN and HSE06, without strain and with an older build. HSE06 relaxed the atoms to 0.005 eV/Å without strain, and to 0.01 at each strain of the series. DD-r²SCAN and r²SCAN each moved the atoms again, without strain. Each method has its own lattice and elastic constants, and its cutoff's middle is 510 eV in HSE06, 570 eV in DD-r²SCAN and 570 eV in r²SCAN. DD-r²SCAN is a dielectric-dependent global hybrid on r²SCAN, whose 24.8% of exact exchange is the inverse of r²SCAN's optical permittivity. Each relaxed cell was searched for lower electronic states. A strained one starts from the unstrained structure and magnetic order, so another form may come lower under strain. Dipoles come from the stress less the perfect supercell's, averaged over the defect's own symmetry. Charged formation energies have Kumagai and Oba's correction, with r²SCAN's static permittivity and its slope in the strain. Their dipoles take the band edge's own slope, in place of the program's estimated offset.", "known_error": "Against measurements, and as a share of their mean size, HSE06 missed the volumes of 12 dopants in Si, Ge, GaAs and diamond by 20% on average, the pressure shifts of 16 levels in Si, Ge, GaAs and InP by 19%, and the traceless dipoles of 6 defects in Si and diamond by 26%, with every clear sign right. Most of those levels' shifts are largely the band's own. No other host was checked, and so no oxide or nitride.", "definitions": "Strain and stress are positive in tension. The conventional cell's a lies along x and its b in the plane of x and y, and tensors are listed as xx, yy, zz, yz, xz and xy. The elastic dipole is minus the formation energy's slope in the strain, with the atoms' chemical potentials fixed. The relaxation volume is that energy's slope in the pressure, where 1 Å³ is 6.24 meV/GPa. It's the crystal's change of volume at a fixed number of sites. An atom's listed neighbours are only its nearest, and may leave out bonds that are over about a tenth longer. So these volumes and the series leave out the new site that a vacancy's atom may take elsewhere, which its formation volume and enthalpy would include. A charged defect's values depend on where its electrons go, and have the Fermi level tied to the valence band's top unless they name the conduction band. Where a strain splits either edge, dipoles and slopes take its mean, while the series takes the highest valence state and the lowest conduction one. Under biaxial strain the crystal is a film on the named plane with a free face, and under uniaxial stress a bar along the named direction with free sides, both by linear elasticity. Planes or directions that are alike in HSE06 are listed apart where another method tells them apart. They may be alike only by chance. Otherwise that method's state has less symmetry, or a slight distortion was averaged away in HSE06, and then which of them is singled out is arbitrary. Slopes are for the printed orientation under each equivalent plane or direction. The series takes at each sign the one that lowers the energy most, as if the defect could turn. The values hold only for the printed form and its copies under the host's symmetry. Any form on an unlike site or along an unlike bond wasn't strained, though it can lie close in energy and have slopes of the other sign.", "notes": ["By the search it can also take the charge -3, -2 and 0, at which it wasn't strained.", "At a biaxial strain of +2% in HSE06, the charge +2 may have changed its form, as an atom moved 0.42 Å and its energy is 57 meV lower than the stresses account for."], "host_crystal": {"space_group": "P6_3/m", "a_b_c_Å": {"HSE06": [7.598, 7.598, 2.903], "DD-r²SCAN": [7.566, 7.566, 2.892], "r²SCAN": [7.605, 7.605, 2.906]}, "volume_per_atom_Å3": {"HSE06": 10.36, "DD-r²SCAN": 10.24, "r²SCAN": 10.4}, "bulk_modulus_GPa": {"HSE06": 257, "DD-r²SCAN": 269, "r²SCAN": 254}, "elastic_constants_in_HSE06_GPa": {"C11": 439, "C12": 199, "C13": 116, "C33": 571, "C44": 109, "C66": 120}, "band_gap_eV": {"HSE06": 5.78, "DD-r²SCAN": 7.01, "r²SCAN": 4.99}, "gap_under_pressure_meV_per_GPa": {"HSE06": 13.8, "DD-r²SCAN": 14.1, "r²SCAN": 14.4}, "dipole_to_add_per_unit_charge_for_the_conduction_band_in_HSE06_eV": [-4.3, -4.3, 21.1, 0.0, 0.0, 0.0]}, "states": [{"charge": 2, "net_spin_μB": 0, "structure_in_HSE06": {"point_group_within_0.1_Å": "m", "in_words": "One H has 2 Si at 1.75 to 1.78 Å, and lies 0.30 Å from a site of N, which in the perfect crystal has 3 neighbours at a mean 1.73 Å. The host's other largest moves are Si by 0.66 Å.", "nearest_atoms_Å": ["H 0.00 0.00 0.00", "Si -1.52 0.85 0.00", "Si 1.71 0.49 0.00", "Si -0.30 -2.67 0.00"]}, "Bader_charges_and_volumes_in_HSE06": "H -0.72 e and 8.4 Å³; the perfect host's N -2.39 e and 15.7 Å³; the perfect host's Si +3.19 e and 3.2 Å³", "elastic_dipole_eV": {"HSE06": [5.6, 9.5, -0.6, 0.0, 0.0, 0.0], "DD-r²SCAN": [5.7, 9.6, -0.9, 0.0, 0.0, 0.2], "r²SCAN": [5.7, 9.4, -0.6, 0.0, 0.0, 0.2]}, "relaxation_volume_Å3": {"HSE06": 3.1, "DD-r²SCAN": 3.0, "r²SCAN": 3.2}, "relaxation_volume_with_the_Fermi_level_at_the_conduction_band_Å3": {"HSE06": 7.6, "DD-r²SCAN": 7.5, "r²SCAN": 7.8}, "slopes_of_the_formation_energy": {"meV_per_%_of_biaxial_strain": {"(0 0 1)": {"HSE06": -153, "DD-r²SCAN": -157, "r²SCAN": -153}}, "meV_per_%_of_strain_under_uniaxial_stress": {"[1 0 0]": {"HSE06": -16, "DD-r²SCAN": -18, "r²SCAN": -18}, "[1 1 0]": {"HSE06": -59, "DD-r²SCAN": -62, "r²SCAN": -60}, "[0 1 0]": {"HSE06": -58, "DD-r²SCAN": -57, "r²SCAN": -54}}}}], "agreement_of_the_methods": "Each of the defect's volumes and slopes has 3 methods. Of the 6 that aren't close to zero, they agree on every sign, and their range is a median 5% of the largest size.", "series_in_HSE06": {"hydrostatic_pressure": {"volume_change_%": [-1.5, 0.0, 1.5], "pressure_GPa": [3.96, 0.0, -3.74], "band_gap_eV": [5.837, 5.784, 5.731], "charge_+2": {"change_in_formation_energy_meV": [70, 0, -82], "the_same_at_the_conduction_band_meV": [176, 0, -188], "mean_distance_from_H_to_its_2_nearest_Si_Å": [1.749, 1.763, 1.776]}}, "biaxial_strain_on_(0 0 1)": {"strain_%": [-2.0, -1.0, 0.0, 1.0, 2.0], "stress_GPa": [-12.24, -6.02, 0.0, 5.8, 11.34], "volume_change_per_unit_strain": 1.59, "band_gap_eV": [5.433, 5.61, 5.784, 5.918, 5.763], "rise_of_the_valence_top_beyond_its_mean_slope_meV": [2, 1, 0, 1, 4], "charge_+2": {"change_in_formation_energy_meV": [218, 133, 0, -175, -484], "the_same_at_the_conduction_band_meV": [-484, -215, 0, 93, -525], "mean_distance_from_H_to_its_2_nearest_Si_Å": [1.72, 1.743, 1.763, 1.782, 2.057]}}, "uniaxial_stress_along_[1 0 0]_unless_another_is_named": {"strain_%": [-1.0, 0.0, 1.0], "stress_GPa": [-3.38, 0.0, 3.43], "volume_change_per_unit_strain": 0.46, "band_gap_eV": [5.732, 5.784, 5.831], "charge_+2": {"direction": ["[1 0 0]", null, "[1 1 0]"], "change_in_formation_energy_meV": [15, 0, -63], "the_same_at_the_conduction_band_meV": [-89, 0, 31], "mean_distance_from_H_to_its_2_nearest_Si_Å": [1.746, 1.763, 1.762]}}}, "run_times": ["HSE06 relaxation and search for lower states of the perfect supercell, in the DFT code (168 atoms): 25 s on one H200.", "HSE06 relaxation and search for lower states, in the DFT code, 2 runs (168 atoms): 24 to 31 s each on one H200.", "HSE06 relaxations and searches for lower states under strain of the perfect supercell, in the DFT code, 3 runs (168 atoms): 36 to 72 s each on one H200.", "HSE06 relaxations and searches for lower states under strain of the perfect supercell, in the DFT code (168 atoms): 38 s on one H100.", "HSE06 relaxations and searches for lower states under strain, in the DFT code (168 atoms): 134 s on one H200.", "DD-r²SCAN relaxation and search for lower states of the perfect supercell, in the DFT code (168 atoms): 33 s on one H100.", "DD-r²SCAN relaxation and search for lower states, in the DFT code (168 atoms): 33 s on one H200.", "r²SCAN relaxation and search for lower states of the perfect supercell, in the DFT code (168 atoms): 95 s on 8 vCPUs (AMD EPYC).", "r²SCAN relaxation and search for lower states, in the DFT code (168 atoms): 99 s on 8 vCPUs (AMD EPYC)."]}